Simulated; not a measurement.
{"material": "I4₁/amd CaCrO₄(101) on F-43m AlAs(110)", "family": "junctions of semiconductors and insulators", "design": {"substrate": "AlAs", "film": "CaCrO4", "fit": 1}, "method": "One abrupt interface between two stoichiometric slabs in vacuum, at 0 K, with the film strained to the substrate. Indices are on the axes of each space group's standard setting. Each crystal was relaxed beforehand in r²SCAN+rVV10 in VASP. The learned potential PET-MAD ranked its faces and endings, and with D3 chose the arrangement, and but for magnetic metals and some other magnets set the film's thinning and inner displacements and each slab's far face, which DFT holds as they are. r²SCAN+rVV10 in our DFT code (PAW, 480 eV, dipole correction) relaxed up to 6 Å on each side of the interface, and the same atoms of each slab alone, for up to three pairs of endings. The values are those of the pair with the highest work of separation less the cost of its two cuts, which is the potential's less what the bare slabs gain in DFT. Band edges are those of the unstrained bulk crystals in HSE06, plus any spin–orbit shift from r²SCAN in VASP, lined up by the atoms' potentials in each slab's middle, and followed to the interface along any field there.", "check_against_measurements": {"summary": "The valence offsets were compared with published measurements on 103 pairs, whatever face was measured, and the conduction offsets on 40, many of them derived from measured gaps. They were 0.91 and 0.93 eV off (root mean square). Half of the valence offsets were within 0.38 eV, but 19 missed by over 1 eV, and the worst by 3.9 eV. Sorted afterwards, those with a face that is said to be made neutral by a partly filled plane, or with a warning of a field, did no better than predicting no change, and those with a gap of over 6 eV were about 1.2 eV off. The work and the dipole are unchecked. About a fifth of the library was added after this comparison: most of its magnets, ordered alloys and semimetals, every crystal of over 24 atoms, and those with Pr, Nd or a noble gas.", "properties": {"valence offset": {"bar": "missed, with a mean error in a change of 0.92 eV, against a bar of 0.35 and 1.76 for predicting no change", "least_change_taken_as_resolved": "0.95 eV"}, "conduction offset": {"bar": "missed, with a mean error in a change of 0.70 eV, against a bar of 0.35 and 1.42 for predicting no change", "least_change_taken_as_resolved": "0.95 eV"}}}, "known_limit": "Our DFT code often warns that a k-mesh, which is shifted off Γ, lacks the crystal's symmetry. For 107 bulk crystals with that warning, the HSE06 gaps were within 0.1 eV of VASP's. Its effect on the slabs is untested.", "warnings": ["Nothing tests how far the two crystals would react in time, or whether this interface could be grown. Other faces, endings or oxygen contents can give very different values."], "caution": "Some of these results are doubtful; see the notes after them.", "substrate": {"formula": "AlAs", "space_group": "F-43m", "lattice_lengths_A": [5.667, 5.667, 5.667], "face": "(110)", "cells_in_the_ending": 1, "outer_planes_before_relaxing": "AlAs, AlAs at 2.0 Å", "on_the_relaxed_bare_face": "each element's outermost atom lies at a depth of 0.0 Å for As and 0.7 Å for Al", "hse06_gap_eV": 1.98, "r2scan_rvv10_gap_without_spin_orbit_coupling_eV": 1.76, "spin_orbit_coupling_included": true, "bare_ionisation_energy_eV": 5.74, "bare_electron_affinity_eV": 3.76}, "film": {"formula": "CaCrO4", "space_group": "I4_1/amd", "lattice_lengths_A": [7.217, 7.217, 6.256], "face": "(101)", "cells_in_the_ending": 1, "outer_planes_before_relaxing": "O, CrO at 1.7 Å, O₂ at 2.4 Å, Ca at 2.8 Å", "on_the_relaxed_bare_face": "each element's outermost atom lies at a depth of 0.0 Å for O, 1.5 Å for Cr and 2.7 Å for Ca", "note": "The lattice lengths are the unstrained crystal's, and the bare levels the strained film's.", "hse06_gap_eV": 3.56, "r2scan_rvv10_gap_without_spin_orbit_coupling_eV": 2.47, "spin_orbit_coupling_included": false, "bare_ionisation_energy_eV": 9.71, "bare_electron_affinity_eV": 6.15}, "fit": "2 cells of CaCrO₄(101) on 3 of AlAs(110), with [010] along [1-1-2], in 68.1 Å² and 150 atoms; the film is strained by +2.8% and −3.8% in the plane and +0.0% along its normal", "values": {"valence_offset_eV": -3.19, "conduction_offset_eV": -1.61, "work_of_separation_J_per_m2": 0.92, "shortest_distance_across_A": 1.8, "interface_dipole_eV": 0.78, "alignment": "staggered (type II), with the lower conduction edge in CaCrO₄ and the higher valence edge in AlAs"}, "standard_errors": {"valence_offset_eV": 0.2, "conduction_offset_eV": 0.2, "interface_dipole_eV": 0.2}, "definitions": {"valence_offset_eV": "The film's valence edge less the substrate's.", "conduction_offset_eV": "The film's conduction edge less the substrate's.", "work_of_separation_J_per_m2": "The energy to part the interface into two relaxed slabs, with the film still strained.", "shortest_distance_across_A": "The shortest distance between an atom of the substrate and one of the film.", "interface_dipole_eV": "How far joining raises the film's levels against the substrate's, from where a common vacuum level puts them.", "standard_errors": "Rough allowances for tied endings, a field in a slab, charge in r²SCAN's bands or a semimetal's gap on the k-mesh. They aren't statistical, and leave out the method's own error."}, "search": ["the learned potential PET-MAD, with D3's dispersion, relaxed 64 placings of 2 pairs of endings, and has a work of separation of 1.01 J/m² for this one", "AlAs ends, before relaxing and in one cell of its face, in AlAs, AlAs at 2.0 Å", "CaCrO₄ ends, before relaxing and in one cell of its face, in O, CrO at 1.7 Å, O₂ at 2.4 Å, Ca at 2.8 Å"], "other_endings": ["in the same DFT with CaCrO₄ ending in Ca, O₂ at 0.4 Å, O at 0.7 Å, CrO at 1.1 Å, which ranks 0.12 J/m² behind: valence offset −3.36 eV, conduction offset −1.78 eV, dipole −2.16 eV and work of separation 0.81 J/m², with a bare ionisation energy of 6.95 eV for CaCrO₄ and O–Al nearest across (its joined cell's furthest atom, of O, moved 2.05 Å; less sure, for a field in a slab, charge in r²SCAN's own bands and a rearranged joined cell)"], "bonding": "shortest distance across 1.80 Å (O–Al, the film's atom first); contacts within 1.17 times their covalent radii and 0.7 Å of both atoms' shortest: O–Al 4.4 per nm² at 1.80–1.88 Å, Ca–As 1.5 per nm² at 3.33 Å", "structure": {"cell_A": [[4.007, 5.667, 0.0], [-8.015, 5.667, 0.0], [0.0, 0.0, 51.2]], "symbols": "Al As Al As Al As Al As Al As Al As Al As Al As Al As Al As Al As Al As Al As Al As Al As Al As Al As Al As Al As Al As Al As Al As Al As Al As Al As Al As Al As O Cr O O O Ca Ca O O O O Cr Cr O O O O Ca Ca O O O O Cr Cr O O O O Ca Ca O O O O Cr Cr O O O O Ca Ca O O O Cr O O Cr O O O Ca Ca O O O O Cr Cr O O O O Ca Ca O O O O Cr Cr O O O O Ca Ca O O O O Cr Cr O O O O Ca Ca O O O Cr O", "substrate_atoms": 54, "positions_from_the_learned_potential_A": [[-4.01, 5.24, 7.44], [-2.01, 9.75, 6.76], [-2.0, 8.52, 8.88], [-4.01, 7.09, 8.99], [-4.01, 5.65, 11.0], [-2.0, 9.89, 10.96], [-2.0, 8.5, 12.98], [-4.01, 7.08, 12.98], [-4.01, 5.67, 14.98], [-6.01, 4.25, 14.98], [-2.0, 8.5, 16.99], [-4.01, 7.08, 16.99], [-4.03, 5.65, 19.04], [-2.03, 9.89, 18.98], [-2.04, 8.41, 21.0], [-4.06, 7.0, 21.08], [-4.1, 5.38, 23.02], [-2.05, 9.59, 23.05], [-4.01, 10.91, 7.44], [2.0, 4.08, 6.76], [2.0, 2.85, 8.88], [-0.0, 1.43, 8.99], [-4.01, 11.32, 11.0], [2.0, 4.22, 10.96], [2.0, 2.83, 12.98], [0.0, 1.42, 12.98], [0.0, 0.0, 14.98], [2.0, 4.25, 14.98], [2.0, 2.83, 16.99], [0.0, 1.42, 16.99], [-8.0, 5.69, 19.0], [2.04, 4.23, 19.0], [-5.94, 8.58, 21.12], [0.04, 1.53, 20.91], [-7.79, 5.59, 22.72], [2.12, 4.36, 23.1], [-0.0, 5.24, 7.44], [-2.01, 4.08, 6.76], [-2.0, 2.85, 8.88], [-0.0, 7.09, 8.99], [0.0, 5.65, 11.0], [-2.0, 4.22, 10.96], [-2.0, 2.83, 12.98], [-0.0, 7.08, 12.98], [-0.0, 5.67, 14.98], [-2.0, 4.25, 14.98], [-2.0, 2.83, 16.99], [0.0, 7.08, 16.99], [0.02, 5.61, 18.93], [-2.01, 4.23, 19.01], [-2.03, 2.86, 21.12], [0.01, 7.08, 20.82], [-0.0, 5.53, 22.68], [-1.97, 4.14, 23.21], [-0.53, 7.34, 44.44], [-0.77, 7.56, 42.9], [-2.07, 8.52, 42.69], [-6.98, 6.09, 42.11], [-5.42, 8.2, 42.16], [-3.75, 9.67, 41.68], [0.82, 6.43, 40.52], [0.04, 4.32, 40.08], [-1.41, 2.18, 40.12], [2.91, 4.88, 39.81], [-0.79, 7.62, 39.41], [-2.15, 8.54, 39.34], [2.66, 5.13, 38.21], [1.35, 6.12, 38.12], [-2.47, 8.73, 37.76], [2.41, 3.74, 37.37], [-0.03, 0.1, 37.47], [-0.43, 7.3, 37.01], [-3.66, 9.56, 35.87], [-2.49, 1.79, 35.51], [-0.05, 5.43, 35.42], [-1.62, 8.14, 35.12], [2.65, 5.24, 34.73], [1.25, 6.09, 34.64], [-1.91, 8.34, 33.51], [-3.3, 9.19, 33.42], [0.97, 6.3, 33.03], [-0.16, 1.31, 32.64], [1.4, 3.34, 32.74], [3.01, 4.87, 32.29], [-0.22, 7.13, 31.14], [-7.07, 5.02, 30.78], [-4.63, 8.66, 30.69], [1.82, 5.7, 30.39], [-2.0, 8.31, 30.06], [-3.31, 9.3, 29.96], [1.59, 5.87, 28.8], [0.28, 6.86, 28.67], [-3.57, 9.49, 28.34], [1.37, 4.42, 28.05], [-1.07, 0.78, 28.07], [-1.5, 8.04, 27.78], [3.14, 4.56, 26.43], [-5.94, 8.14, 25.99], [-6.78, 5.67, 26.22], [1.63, 6.17, 25.74], [0.22, 6.91, 25.5], [-0.08, 6.87, 23.88], [-6.54, 7.34, 44.44], [1.23, 1.89, 42.9], [-0.07, 2.86, 42.69], [-0.97, 6.09, 42.11], [-3.42, 2.54, 42.16], [-1.75, 4.0, 41.68], [-5.19, 6.43, 40.52], [-5.98, 4.32, 40.08], [-3.41, 7.84, 40.12], [-3.1, 4.88, 39.81], [1.21, 1.96, 39.41], [-0.15, 2.87, 39.34], [-3.35, 5.13, 38.21], [-4.66, 6.12, 38.12], [-0.47, 3.06, 37.76], [-3.6, 3.74, 37.37], [-2.04, 5.77, 37.47], [-6.44, 7.3, 37.01], [-1.66, 3.89, 35.87], [-4.5, 7.45, 35.51], [-6.06, 5.43, 35.42], [0.38, 2.47, 35.12], [-3.36, 5.24, 34.73], [-4.76, 6.09, 34.64], [0.09, 2.68, 33.51], [-1.3, 3.53, 33.42], [-5.05, 6.3, 33.03], [-2.17, 6.98, 32.64], [-4.61, 3.34, 32.74], [-3.0, 4.87, 32.29], [-6.23, 7.13, 31.14], [-1.06, 5.02, 30.78], [-2.62, 3.0, 30.69], [-4.19, 5.7, 30.39], [-0.01, 2.66, 30.05], [-1.32, 3.64, 29.94], [-4.49, 5.91, 28.81], [-5.84, 6.84, 28.74], [-1.57, 3.86, 28.32], [-4.69, 4.49, 28.03], [-3.26, 6.6, 27.95], [0.48, 2.37, 27.77], [-2.88, 4.81, 26.39], [-3.83, 2.79, 26.07], [-1.04, 6.14, 26.25], [-4.47, 6.13, 24.7], [-6.03, 6.69, 25.2], [-7.08, 6.82, 23.92]], "relaxed_positions_A": [[-4.01, 5.24, 7.44], [-2.01, 9.75, 6.76], [-2.0, 8.52, 8.88], [-4.01, 7.09, 8.99], [-4.01, 5.65, 11.0], [-2.0, 9.89, 10.96], [-2.0, 8.5, 12.98], [-4.01, 7.08, 12.98], [-4.01, 5.67, 14.98], [-6.01, 4.25, 14.98], [-2.0, 8.5, 16.99], [-4.01, 7.08, 16.99], [-4.04, 5.66, 19.03], [-2.03, 9.89, 19.01], [-2.07, 8.42, 21.02], [-4.06, 6.98, 21.12], [-4.11, 5.38, 23.06], [-2.06, 9.57, 23.14], [-4.01, 10.91, 7.44], [2.0, 4.08, 6.76], [2.0, 2.85, 8.88], [-0.0, 1.43, 8.99], [-4.01, 11.32, 11.0], [2.0, 4.22, 10.96], [2.0, 2.83, 12.98], [0.0, 1.42, 12.98], [0.0, 0.0, 14.98], [2.0, 4.25, 14.98], [2.0, 2.83, 16.99], [0.0, 1.42, 16.99], [-8.01, 5.68, 18.98], [2.03, 4.24, 19.0], [-5.95, 8.56, 21.08], [0.01, 1.53, 20.9], [-7.74, 5.61, 22.74], [2.1, 4.43, 23.03], [-0.0, 5.24, 7.44], [-2.01, 4.08, 6.76], [-2.0, 2.85, 8.88], [-0.0, 7.09, 8.99], [0.0, 5.65, 11.0], [-2.0, 4.22, 10.96], [-2.0, 2.83, 12.98], [0.0, 7.08, 12.98], [0.0, 5.67, 14.98], [-2.0, 4.25, 14.98], [-2.0, 2.83, 16.99], [0.0, 7.08, 16.99], [0.01, 5.62, 18.93], [-2.02, 4.24, 19.02], [-2.04, 2.89, 21.12], [-0.0, 7.11, 20.82], [-0.07, 5.56, 22.69], [-1.98, 4.13, 23.25], [-0.5, 7.33, 44.43], [-0.74, 7.55, 42.9], [-2.04, 8.51, 42.68], [-6.95, 6.07, 42.1], [-5.39, 8.19, 42.15], [-3.72, 9.65, 41.68], [0.85, 6.42, 40.51], [0.07, 4.3, 40.07], [-1.37, 2.16, 40.11], [2.95, 4.87, 39.81], [-0.76, 7.61, 39.41], [-2.12, 8.52, 39.33], [2.69, 5.12, 38.21], [1.38, 6.1, 38.11], [-2.44, 8.71, 37.75], [2.44, 3.73, 37.36], [-0.0, 0.09, 37.46], [-0.4, 7.29, 37.01], [-3.63, 9.54, 35.86], [-2.46, 1.77, 35.5], [-0.02, 5.41, 35.41], [-1.59, 8.12, 35.11], [2.68, 5.22, 34.73], [1.29, 6.07, 34.64], [-1.88, 8.33, 33.5], [-3.27, 9.18, 33.41], [1.0, 6.28, 33.03], [-0.13, 1.3, 32.64], [1.43, 3.32, 32.73], [3.04, 4.85, 32.28], [-0.19, 7.11, 31.14], [-7.04, 5.01, 30.77], [-4.6, 8.65, 30.68], [1.85, 5.69, 30.39], [-1.96, 8.3, 30.05], [-3.28, 9.28, 29.95], [1.58, 5.87, 28.8], [0.26, 6.85, 28.71], [-3.53, 9.48, 28.33], [1.37, 4.41, 28.05], [-1.1, 0.81, 28.05], [-1.48, 8.04, 27.75], [3.17, 4.61, 26.48], [-5.88, 8.26, 25.9], [-6.86, 5.85, 26.28], [1.63, 6.14, 25.69], [0.22, 6.9, 25.49], [-0.14, 6.89, 23.89], [-6.51, 7.33, 44.43], [1.26, 1.88, 42.9], [-0.03, 2.84, 42.68], [-0.94, 6.07, 42.1], [-3.38, 2.52, 42.15], [-1.72, 3.99, 41.68], [-5.16, 6.42, 40.51], [-5.94, 4.3, 40.07], [-3.38, 7.83, 40.11], [-3.06, 4.87, 39.81], [1.24, 1.94, 39.41], [-0.12, 2.86, 39.33], [-3.32, 5.12, 38.21], [-4.63, 6.1, 38.11], [-0.44, 3.05, 37.75], [-3.57, 3.73, 37.36], [-2.01, 5.75, 37.46], [-6.41, 7.29, 37.01], [-1.62, 3.88, 35.86], [-4.47, 7.44, 35.5], [-6.03, 5.41, 35.41], [0.42, 2.45, 35.11], [-3.33, 5.22, 34.73], [-4.72, 6.07, 34.64], [0.13, 2.66, 33.5], [-1.27, 3.51, 33.41], [-5.01, 6.28, 33.03], [-2.14, 6.96, 32.64], [-4.58, 3.32, 32.73], [-2.97, 4.85, 32.28], [-6.2, 7.11, 31.14], [-1.03, 5.01, 30.77], [-2.59, 2.98, 30.68], [-4.16, 5.69, 30.39], [0.03, 2.64, 30.03], [-1.29, 3.62, 29.93], [-4.48, 5.92, 28.8], [-5.82, 6.86, 28.76], [-1.55, 3.85, 28.32], [-4.69, 4.5, 28.01], [-3.25, 6.61, 27.95], [0.51, 2.34, 27.71], [-2.88, 4.82, 26.38], [-3.79, 2.77, 26.09], [-1.03, 6.14, 26.27], [-4.47, 6.11, 24.76], [-6.01, 6.75, 25.21], [-6.99, 6.86, 23.87]], "largest_force_eV_per_A": 0.061}, "notes_on_the_results": {"warnings": ["In r²SCAN's narrower gaps the two crystals' bands overlap, so charge that passes between them may make the offsets too small."]}, "run_times": ["structure search with the learned potential PET-MAD and D3 (150 atoms): 624 s on 16 vCPUs (AMD EPYC).", "r²SCAN+rVV10 potentials and edges of a bulk crystal in our DFT code, 2 runs (2 to 12 atoms): 4 to 6 s each on 16 vCPUs (AMD EPYC, Intel Xeon).", "HSE06 band edges of a bulk crystal in our DFT code, 2 runs (2 to 12 atoms): 6 to 11 s each on 16 vCPUs (AMD EPYC, Intel Xeon).", "r²SCAN+rVV10 relaxation of a slab in our DFT code, 5 runs (54 to 150 atoms): 28 to 183 s each on 16 vCPUs (AMD EPYC, Intel Xeon).", "r²SCAN+rVV10 single point of a slab in our DFT code, 5 runs (54 to 150 atoms): 40 to 138 s each on 16 vCPUs (AMD EPYC)."]}